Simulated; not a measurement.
{"formula": "MnRh6SiAs3", "space_group": "P-6m2", "property": "plasma frequency and Fermi velocity", "method": {"name": "r²SCAN", "program": "The DFT code and BoltzTraP2 26.3.1", "known_error": "In our tests on 28 metals, its plasma frequencies missed the measured ones by 13% in the median and were mostly too high, most of all in the magnets Fe and FeSn, at 1.7 and 2.6 times the measured."}, "notes": ["BoltzTraP2 interpolated the bands from 273 irreducible k-points. The sums over the Fermi surface are at 300 K, without spin–orbit coupling. The plasma frequency is Drude's, unscreened. All electrons are taken to have one mean free path λ, which isn't calculated. Correlations that make electrons heavier are left out.", "These are the figures of the magnetic order that is given, and can change much with that order.", "The remaining notes are on the crystal's structure and ground state.", "r²SCAN can give a metal moments that are too large, or that the real one lacks, and can choose the wrong order."], "values": {"plasma_frequency_eV": 3.13, "rms_fermi_velocity_1e5_m_per_s": 3.74, "resistivity_times_mean_free_path_1e-16_ohm_m2": 19.9, "lowest_plasma_frequency_eV": 3.09, "highest_plasma_frequency_eV": 3.15, "resistivity_times_mean_free_path_along_best_axis_1e-16_ohm_m2": 19.5, "resistivity_times_mean_free_path_along_worst_axis_1e-16_ohm_m2": 20.1, "spin_polarisation_of_current_percent": 1}, "structure": {"cell": {"a": 7.206, "c": 3.602}, "sites": [["Mn", "1a", 0, 0, 0], ["Rh", "3j", 0.5334, 0.4666, 0], ["Rh", "3k", 0.1974, 0.8026, 0.5], ["Si", "1c", "1/3", "2/3", 0], ["As", "3k", 0.814, 0.186, 0.5]], "relaxed_in": "r²SCAN", "starting_structure": "a guess, made by putting other elements into another crystal's structure, and relaxing or resizing it with learned potentials"}, "ground_state": {"method": "r²SCAN", "program": "dft", "energy_above_hull_meV_per_atom": 5, "magnetic_order": "ferromagnetic"}, "notes_on_the_results": {"notes": ["The plasma frequency is 3.15 eV in the ab plane and 3.09 along c, with a root mean square of 3.13.", "The resistivity times λ is 20.1 × 10⁻¹⁶ Ω m² in the ab plane and 19.5 along c, with a harmonic mean of 19.9.", "The mean plasma frequency is 2.22 eV for the majority spin and 2.21 eV for the minority spin, which add in squares. In these sums the two spins have 0.17 and 0.23 states per eV and atom, with root-mean-square velocities of 4.10 and 3.45 × 10⁵ m/s. With one relaxation time, the current's spin polarisation is 1%, in favour of the majority spin."]}, "run_times": {"this_property": ["r²SCAN single point with band energies, 5 runs (11 atoms, 768 k-points, spin-polarised): from 30 s (bands at 56 k-points) to 62 s (bands at 320 k-points) on 16 vCPUs (AMD EPYC), summing to 3.7 min.", "BoltzTraP2, band interpolation and Boltzmann transport, 3 runs (11 atoms, 10 bands): from 5 s (56 irreducible k-points) to 8 s (273 irreducible k-points) on 4 vCPUs (AMD EPYC), summing to 20 s.", "Together these used 61 vCPU-minutes."]}}